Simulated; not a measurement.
{"material": "Fm-3m TaN(100) on Pnma GdGaO₃(001)", "family": "metals on semiconductors and insulators", "design": {"substrate": "GdGaO3", "film": "TaN Fm-3m", "fit": 1}, "method": "One abrupt interface between two stoichiometric slabs in vacuum, at 0 K, with the film strained to the substrate. Indices are on the axes of each space group's standard setting. Each crystal was relaxed beforehand in r²SCAN+rVV10 in VASP. The learned potential PET-MAD ranked its faces and endings, and with D3 chose the arrangement, and but for magnetic metals and some other magnets set the film's thinning and inner displacements and each slab's far face, which DFT holds as they are. r²SCAN+rVV10 in our DFT code (PAW, 480 eV, dipole correction) relaxed up to 6 Å on each side of the interface, and the same atoms of each slab alone, for up to three pairs of endings. The values are those of the pair with the highest work of separation less the cost of its two cuts, which is the potential's less what the bare slabs gain in DFT. Band edges are those of the unstrained bulk crystals in HSE06, plus any spin–orbit shift from r²SCAN in VASP, lined up by the atoms' potentials in each slab's middle, and followed to the interface along any field there.", "check_against_measurements": {"summary": "The barriers were compared with published measurements on 249 pairs, whatever face was measured and with a pair's two barriers related by its measured gap, and were 0.45 eV off for electrons and 0.53 for holes (root mean square), with the largest misses on wide gaps. Their differences between two substrates under one metal beat predicting none, though for electrons only narrowly without the gaps of over 5 eV, but those between two metals on one substrate didn't: they were 0.44 eV off against 0.38, though 70% of those measured at 0.2 eV or more had the right sign. The works were compared with those of 62 pairs, mostly from liquid drops on ceramics or glass and then raised by 28% (the median by which the solid metals' calculated surface energies exceed their liquids' measured surface tensions), and were 0.76 J/m² too high on average, most of all on nitrides, SiC and diamond, and their differences were worse than predicting none (1.04 against 0.54 J/m²). The dipole is unchecked. Where two metals' barriers were calculated to differ by 0.65 eV or more, the measured difference was typically a third of that, so a ranking of metals is the calculation's, and may not hold in real contacts. The 25 electron barriers that were calculated at 0.6 eV or less, with 1.5 eV or more for holes, were 0.5 eV too low on average. About a fifth of the library was added after this comparison: most of its magnets, ordered alloys and semimetals, every crystal of over 24 atoms, and those with Pr, Nd or a noble gas. Eleven electron barriers with those metals, seven of them Cr's, were then 0.77 eV off, or 0.43 without Cr on BN, which was 2.2 eV too low. Three more were stopped unfinished.", "properties": {"electron barrier": {"bar": "missed, with an error in a change of substrate of 0.63 eV, against a bar of 0.40 and 1.31 for predicting no change", "least_change_taken_as_resolved": "0.65 eV"}, "hole barrier": {"bar": "missed, with an error in a change of substrate of 0.80 eV, against a bar of 0.40 and 1.71 for predicting no change", "least_change_taken_as_resolved": "0.8 eV"}}, "failed": {"a barrier's change between two metals on one substrate": "an error of 0.44 eV, against a bar of 0.40 and 0.38 for predicting no change", "work of separation": "an error in a change of 1.04 J/m², against a bar of 0.45 and 0.54 for predicting no change"}}, "known_limit": "Against measurements of liquid metals on crystals with a gap, this method's works of separation did worse than predicting no change. They are those of ideal, clean faces, and can be many times the measured ones, above all on diamond, SiC and nitrides. Where our DFT code holds a lanthanide's 4f shell in the core, it uses pslibrary's PAW files with an added f projector. That projector was set by agreement with VASP, so a repeat in VASP isn't wholly independent.", "warnings": ["The 4f electrons of Gd are held in the core, as for a trivalent atom, by pslibrary's PAW files with an added f projector that was set by agreement with VASP.", "Nothing tests how far the two crystals would react in time, or whether this interface could be grown. Other faces, endings or oxygen contents can give very different values."], "caution": "Some of these results are doubtful; see the notes after them.", "substrate": {"formula": "GdGaO3", "space_group": "Pnma", "lattice_lengths_A": [5.528, 7.578, 5.285], "face": "(001)", "cells_in_the_ending": 1, "outer_planes_before_relaxing": "O₂, O at 0.5 Å, Gd₂Ga₂ at 1.0 Å, O at 1.6 Å", "on_the_relaxed_bare_face": "each element's outermost atom lies at a depth of 0.0 Å for O, 0.8 Å for Gd and 0.9 Å for Ga", "hse06_gap_eV": 5.82, "r2scan_rvv10_gap_without_spin_orbit_coupling_eV": 4.77, "spin_orbit_coupling_included": true, "bare_ionisation_energy_eV": 7.83, "bare_electron_affinity_eV": 2.01}, "film": {"formula": "TaN", "space_group": "Fm-3m", "lattice_lengths_A": [4.389, 4.389, 4.389], "face": "(100)", "cells_in_the_ending": 1, "outer_planes_before_relaxing": "TaN, TaN at 2.2 Å", "on_the_relaxed_bare_face": "each element's outermost atom lies at a depth of 0.0 Å for N and 0.4 Å for Ta", "note": "The lattice lengths are the unstrained crystal's, and the bare levels the strained film's.", "bare_work_function_eV": 3.13}, "fit": "9 cells of TaN(100) on 2 of GdGaO₃(001), with [02-1] along [110], in 83.8 Å² and 248 atoms; the film is strained by +1.2% and −4.4% in the plane and +1.1% along its normal", "values": {"electron_barrier_eV": 1.34, "hole_barrier_eV": 4.48, "work_of_separation_J_per_m2": 2.35, "shortest_distance_across_A": 2.06, "interface_dipole_eV": -0.22}, "standard_errors": {}, "definitions": {"electron_barrier_eV": "The substrate's conduction edge less the Fermi level.", "hole_barrier_eV": "The Fermi level less the substrate's valence edge.", "work_of_separation_J_per_m2": "The energy to part the interface into two relaxed slabs, with the film still strained.", "shortest_distance_across_A": "The shortest distance between an atom of the substrate and one of the film.", "interface_dipole_eV": "How far joining raises the film's levels against the substrate's, from where a common vacuum level puts them."}, "search": ["the learned potential PET-MAD, with D3's dispersion, relaxed 32 placings, and has a work of separation of 2.14 J/m² for this one", "GdGaO₃ ends, before relaxing and in one cell of its face, in O₂, O at 0.5 Å, Gd₂Ga₂ at 1.0 Å, O at 1.6 Å", "TaN ends, before relaxing and in one cell of its face, in TaN, TaN at 2.2 Å", "the potential has no spin, and was given Y in place of Gd"], "other_endings": [], "bonding": "shortest distance across 2.06 Å (Ta–O, the film's atom first); contacts within 1.17 times their covalent radii and 0.7 Å of both atoms' shortest: Ta–O 8.4 per nm² at 2.06–2.41 Å, N–Gd 4.8 per nm² at 2.59–2.69 Å, Ta–Ga 1.2 per nm² at 3.08 Å", "structure": {"cell_A": [[5.528, 7.578, 0.0], [-5.528, 7.578, 0.0], [0.0, 0.0, 44.8]], "symbols": "O O O Gd Ga Ga Gd O O O O O O Gd Ga Ga Gd O O O O O O Gd Ga Ga Gd O O O O O O Gd Ga Ga Gd O O O O O O Gd Ga Ga Gd O O O O O O Gd Ga Ga Gd O O O O O O Gd Ga Ga Gd O O O O O O Gd Ga Ga Gd O O O O O O Gd Ga Ga Gd O O O O O O Gd Ga Ga Gd O O O O O O Gd Ga Ga Gd O O O O O O Gd Ga Ga Gd O O O O O O Gd Ga Ga Gd O O O O O O Gd Ga Ga Gd O O O Ta N Ta N Ta N Ta N Ta N Ta N Ta N Ta N Ta N Ta N Ta N Ta N Ta N Ta N Ta N Ta N Ta N Ta N Ta N Ta N Ta N Ta N Ta N Ta N Ta N Ta N Ta N Ta N Ta N Ta N Ta N Ta N Ta N Ta N Ta N Ta N Ta N Ta N Ta N Ta N Ta N Ta N Ta N Ta N Ta N Ta N Ta N Ta N Ta N Ta N Ta N Ta N Ta N Ta N", "substrate_atoms": 140, "positions_from_the_learned_potential_A": [[1.83, 3.61, 6.89], [-3.7, 7.75, 6.9], [0.12, 5.68, 7.31], [-2.6, 9.48, 7.67], [-5.36, 7.55, 7.8], [0.17, 3.82, 7.8], [2.43, 5.69, 7.7], [-0.31, 9.47, 7.98], [-1.63, 11.75, 8.75], [3.9, 7.19, 8.75], [1.07, 4.14, 9.46], [1.08, 7.22, 9.46], [-2.99, 9.47, 9.81], [-0.37, 13.26, 10.23], [-2.75, 7.57, 10.36], [-2.75, 11.38, 10.36], [0.34, 1.89, 10.47], [2.97, 5.68, 10.92], [-1.12, 10.93, 11.41], [-1.12, 8.02, 11.41], [1.66, 3.4, 11.95], [-3.87, 7.97, 11.95], [0.17, 5.68, 12.47], [-2.42, 9.47, 12.91], [0.0, 0.0, 12.99], [0.0, 3.79, 12.99], [2.42, 5.68, 13.08], [-0.17, 9.47, 13.52], [-1.66, 11.76, 14.04], [3.87, 7.19, 14.04], [1.11, 4.18, 14.59], [1.11, 7.19, 14.59], [-2.93, 9.47, 15.11], [-0.35, 13.26, 15.55], [-2.76, 7.58, 15.64], [2.76, 3.79, 15.64], [0.35, 1.89, 15.73], [2.93, 5.68, 16.16], [-1.11, 10.98, 16.68], [-1.11, 7.97, 16.68], [1.66, 3.4, 17.23], [-3.87, 7.97, 17.23], [0.17, 5.68, 17.75], [-2.42, 9.47, 18.19], [0.0, 0.0, 18.28], [0.0, 3.79, 18.28], [2.42, 5.68, 18.37], [-0.17, 9.47, 18.81], [-1.64, 11.79, 19.41], [3.88, 7.16, 19.36], [1.11, 4.2, 19.9], [1.11, 7.16, 19.91], [-2.89, 9.49, 20.37], [-0.32, 13.28, 20.8], [-2.81, 7.57, 20.94], [-2.71, 11.34, 21.01], [0.35, 2.04, 20.94], [3.0, 5.73, 21.51], [-1.1, 10.79, 22.16], [-0.96, 7.67, 21.92], [1.61, 3.52, 22.56], [-4.05, 8.19, 22.27], [0.71, 5.87, 24.11], [-2.99, 9.32, 23.83], [0.04, 0.08, 23.52], [0.07, 3.97, 23.58], [3.03, 5.68, 23.7], [-0.83, 8.8, 24.43], [-2.15, 11.28, 24.57], [3.78, 7.64, 24.48], [1.83, 11.19, 6.89], [1.83, 7.75, 6.9], [0.12, 13.26, 7.31], [2.92, 9.48, 7.67], [0.16, 7.55, 7.8], [0.17, 11.4, 7.8], [-3.1, 5.69, 7.7], [-0.31, 1.9, 7.98], [-1.63, 4.18, 8.75], [-1.62, 7.19, 8.75], [1.07, 11.72, 9.46], [-4.45, 7.22, 9.46], [2.54, 9.47, 9.81], [-0.37, 5.68, 10.23], [2.78, 7.57, 10.36], [-2.75, 3.8, 10.36], [0.34, 9.47, 10.47], [-2.55, 5.68, 10.92], [-1.12, 3.35, 11.41], [4.41, 8.02, 11.41], [1.66, 10.98, 11.95], [1.66, 7.97, 11.95], [0.17, 13.26, 12.47], [3.11, 9.47, 12.91], [-0.0, 7.58, 12.99], [0.0, 11.37, 12.99], [-3.11, 5.68, 13.08], [-0.17, 1.89, 13.52], [-1.66, 4.18, 14.04], [-1.66, 7.19, 14.04], [1.11, 11.76, 14.59], [-4.42, 7.19, 14.59], [2.6, 9.47, 15.11], [-0.35, 5.68, 15.55], [2.76, 7.58, 15.64], [2.76, 11.37, 15.64], [0.35, 9.47, 15.73], [-2.6, 5.68, 16.16], [-1.11, 3.4, 16.68], [4.42, 7.97, 16.68], [1.66, 10.98, 17.23], [1.66, 7.97, 17.23], [0.17, 13.26, 17.75], [3.11, 9.47, 18.19], [-0.0, 7.58, 18.28], [0.0, 11.37, 18.28], [-3.11, 5.68, 18.37], [-0.17, 1.89, 18.81], [-1.67, 4.21, 19.35], [-1.67, 7.14, 19.35], [1.07, 11.76, 19.9], [-4.41, 7.14, 19.83], [2.56, 9.48, 20.33], [-0.44, 5.69, 20.69], [2.78, 7.63, 20.94], [2.74, 11.37, 20.9], [0.34, 9.48, 21.0], [-2.71, 5.69, 21.55], [-0.99, 3.57, 21.97], [4.37, 8.23, 22.0], [1.73, 10.89, 22.45], [1.65, 8.14, 22.6], [-0.13, 13.39, 23.1], [3.25, 9.6, 23.53], [0.1, 7.52, 23.45], [-0.25, 10.77, 23.97], [-3.49, 5.21, 23.66], [0.18, 2.02, 24.32], [-1.59, 4.28, 24.4], [-3.68, 7.23, 24.51], [-3.17, 9.15, 37.54], [0.21, 2.0, 37.91], [0.24, 1.98, 35.6], [-3.14, 9.13, 35.34], [-3.18, 9.16, 33.1], [0.19, 2.0, 33.34], [0.31, 1.98, 31.11], [-3.07, 9.1, 30.82], [-3.06, 9.13, 28.57], [0.3, 1.94, 28.86], [0.2, 1.98, 26.51], [-3.09, 9.16, 26.36], [-0.71, 10.84, 37.54], [2.67, 3.68, 37.91], [-2.83, 11.24, 35.6], [-0.68, 10.82, 35.34], [-0.72, 10.84, 33.1], [2.65, 3.69, 33.34], [2.64, 3.65, 31.11], [-0.71, 10.82, 30.88], [-0.75, 10.79, 28.69], [2.64, 3.67, 28.89], [-2.66, 11.25, 26.59], [-0.59, 10.77, 26.56], [1.75, 12.52, 37.54], [-0.4, 12.94, 37.91], [-0.37, 12.92, 35.6], [1.77, 12.5, 35.34], [1.73, 12.53, 33.1], [-0.43, 12.95, 33.34], [-0.28, 12.92, 31.12], [1.84, 12.47, 30.79], [1.87, 12.5, 28.55], [-0.3, 12.89, 28.92], [-0.27, 12.89, 26.73], [1.83, 12.47, 26.28], [-1.32, 6.63, 37.54], [-3.47, 7.05, 37.91], [-3.44, 7.03, 35.6], [-1.3, 6.61, 35.34], [-1.34, 6.63, 33.1], [-3.5, 7.05, 33.34], [-3.46, 7.01, 31.1], [-1.28, 6.58, 30.81], [-1.3, 6.6, 28.55], [-3.48, 7.04, 28.87], [-3.41, 7.03, 26.54], [-1.29, 6.57, 26.28], [1.13, 8.31, 37.54], [-1.02, 8.73, 37.91], [-0.99, 8.71, 35.6], [1.16, 8.29, 35.34], [1.12, 8.32, 33.1], [-1.04, 8.74, 33.34], [-0.92, 8.68, 31.12], [1.18, 8.28, 30.78], [1.18, 8.27, 28.53], [-0.94, 8.68, 28.89], [-0.86, 8.65, 26.56], [1.27, 8.23, 26.28], [3.59, 9.99, 37.54], [1.44, 10.42, 37.91], [1.47, 10.4, 35.6], [3.62, 9.97, 35.34], [3.58, 10.0, 33.1], [1.42, 10.42, 33.34], [1.49, 10.38, 31.11], [3.66, 9.94, 30.79], [3.66, 9.95, 28.53], [1.46, 10.4, 28.85], [1.46, 10.36, 26.55], [3.58, 9.94, 26.26], [0.52, 4.1, 37.54], [-1.63, 4.52, 37.91], [-1.6, 4.5, 35.6], [0.55, 4.08, 35.34], [0.5, 4.1, 33.1], [-1.65, 4.53, 33.34], [-1.58, 4.47, 31.11], [0.53, 4.09, 30.79], [0.52, 4.05, 28.53], [-1.58, 4.48, 28.85], [-1.53, 4.45, 26.48], [0.66, 4.03, 26.29], [2.98, 5.78, 37.54], [0.83, 6.21, 37.91], [0.86, 6.19, 35.6], [3.0, 5.76, 35.34], [2.96, 5.79, 33.1], [0.8, 6.21, 33.34], [0.91, 6.18, 31.11], [3.08, 5.73, 30.82], [3.07, 5.75, 28.59], [0.89, 6.16, 28.81], [0.79, 6.14, 26.5], [3.04, 5.76, 26.36], [5.43, 7.47, 37.54], [3.28, 7.89, 37.91], [3.31, 7.87, 35.6], [-0.07, 15.03, 35.34], [5.42, 7.47, 33.1], [3.26, 7.9, 33.34], [3.27, 7.86, 31.11], [5.43, 7.47, 30.85], [5.4, 7.44, 28.64], [3.27, 7.87, 28.86], [3.44, 7.82, 26.52], [0.02, 14.98, 26.47]], "relaxed_positions_A": [[1.83, 3.61, 6.89], [-3.7, 7.75, 6.9], [0.12, 5.68, 7.31], [-2.6, 9.48, 7.67], [-5.36, 7.55, 7.8], [0.17, 3.82, 7.8], [2.43, 5.69, 7.7], [-0.31, 9.47, 7.98], [-1.63, 11.75, 8.75], [3.9, 7.19, 8.75], [1.07, 4.14, 9.46], [1.08, 7.22, 9.46], [-2.99, 9.47, 9.81], [-0.37, 13.26, 10.23], [-2.75, 7.57, 10.36], [-2.75, 11.38, 10.36], [0.34, 1.89, 10.47], [2.97, 5.68, 10.92], [-1.12, 10.93, 11.41], [-1.12, 8.02, 11.41], [1.66, 3.4, 11.95], [-3.87, 7.97, 11.95], [0.17, 5.68, 12.47], [-2.42, 9.47, 12.91], [0.0, 0.0, 12.99], [0.0, 3.79, 12.99], [2.42, 5.68, 13.08], [-0.17, 9.47, 13.52], [-1.66, 11.76, 14.04], [3.87, 7.19, 14.04], [1.11, 4.18, 14.59], [1.11, 7.19, 14.59], [-2.93, 9.47, 15.11], [-0.35, 13.26, 15.55], [-2.76, 7.58, 15.64], [2.76, 3.79, 15.64], [0.35, 1.89, 15.73], [2.93, 5.68, 16.16], [-1.11, 10.98, 16.68], [-1.11, 7.97, 16.68], [1.66, 3.4, 17.23], [-3.87, 7.97, 17.23], [0.17, 5.68, 17.75], [-2.42, 9.47, 18.19], [0.0, 0.0, 18.28], [0.0, 3.79, 18.28], [2.42, 5.68, 18.37], [-0.17, 9.47, 18.81], [-1.62, 11.77, 19.4], [3.89, 7.19, 19.35], [1.12, 4.19, 19.87], [1.12, 7.17, 19.89], [-2.87, 9.48, 20.41], [-0.29, 13.29, 20.85], [-2.81, 7.57, 20.95], [-2.7, 11.34, 21.02], [0.33, 2.03, 20.97], [2.96, 5.73, 21.46], [-1.14, 10.86, 22.19], [-1.02, 7.69, 21.98], [1.6, 3.53, 22.56], [-4.1, 8.12, 22.25], [0.69, 5.89, 24.11], [-2.95, 9.29, 23.8], [0.03, 0.06, 23.59], [0.1, 3.95, 23.68], [3.02, 5.63, 23.7], [-0.8, 8.81, 24.47], [-2.18, 11.24, 24.63], [3.74, 7.6, 24.51], [1.83, 11.19, 6.89], [1.83, 7.75, 6.9], [0.12, 13.26, 7.31], [2.92, 9.48, 7.67], [0.16, 7.55, 7.8], [0.17, 11.4, 7.8], [-3.1, 5.69, 7.7], [-0.31, 1.9, 7.98], [-1.63, 4.18, 8.75], [-1.62, 7.19, 8.75], [1.07, 11.72, 9.46], [-4.45, 7.22, 9.46], [2.54, 9.47, 9.81], [-0.37, 5.68, 10.23], [2.78, 7.57, 10.36], [-2.75, 3.8, 10.36], [0.34, 9.47, 10.47], [-2.55, 5.68, 10.92], [-1.12, 3.35, 11.41], [4.41, 8.02, 11.41], [1.66, 10.98, 11.95], [1.66, 7.97, 11.95], [0.17, 13.26, 12.47], [3.11, 9.47, 12.91], [0.0, 7.58, 12.99], [0.0, 11.37, 12.99], [-3.11, 5.68, 13.08], [-0.17, 1.89, 13.52], [-1.66, 4.18, 14.04], [-1.66, 7.19, 14.04], [1.11, 11.76, 14.59], [-4.42, 7.19, 14.59], [2.6, 9.47, 15.11], [-0.35, 5.68, 15.55], [2.76, 7.58, 15.64], [2.76, 11.37, 15.64], [0.35, 9.47, 15.73], [-2.6, 5.68, 16.16], [-1.11, 3.4, 16.68], [4.42, 7.97, 16.68], [1.66, 10.98, 17.23], [1.66, 7.97, 17.23], [0.17, 13.26, 17.75], [3.11, 9.47, 18.19], [0.0, 7.58, 18.28], [0.0, 11.37, 18.28], [-3.11, 5.68, 18.37], [-0.17, 1.89, 18.81], [-1.65, 4.2, 19.35], [-1.65, 7.16, 19.35], [1.09, 11.76, 19.86], [-4.39, 7.15, 19.8], [2.59, 9.48, 20.34], [-0.42, 5.68, 20.76], [2.77, 7.64, 20.95], [2.76, 11.36, 20.91], [0.31, 9.52, 21.04], [-2.73, 5.68, 21.51], [-0.99, 3.59, 22.0], [4.35, 8.19, 22.01], [1.72, 10.9, 22.41], [1.62, 8.13, 22.57], [-0.16, 13.39, 23.15], [3.24, 9.59, 23.57], [0.1, 7.54, 23.48], [-0.29, 10.8, 24.12], [-3.5, 5.19, 23.7], [0.17, 1.97, 24.3], [-1.6, 4.23, 24.42], [-3.68, 7.23, 24.53], [-3.35, 9.24, 37.55], [0.03, 2.08, 37.93], [0.06, 2.06, 35.62], [-3.32, 9.21, 35.36], [-3.37, 9.24, 33.12], [0.0, 2.08, 33.36], [0.24, 1.97, 31.13], [-3.14, 9.08, 30.87], [-3.11, 9.15, 28.62], [0.24, 1.92, 28.82], [0.17, 1.99, 26.51], [-3.11, 9.13, 26.4], [-0.89, 10.92, 37.55], [2.48, 3.76, 37.93], [-3.02, 11.32, 35.62], [-0.87, 10.9, 35.36], [-0.91, 10.92, 33.12], [2.46, 3.77, 33.36], [2.63, 3.64, 31.15], [-0.71, 10.78, 30.94], [-0.87, 10.82, 28.75], [2.55, 3.68, 28.95], [-2.73, 11.22, 26.66], [-0.64, 10.75, 26.65], [1.56, 12.6, 37.55], [-0.59, 13.02, 37.93], [-0.56, 13.0, 35.62], [1.59, 12.58, 35.36], [1.55, 12.61, 33.12], [-0.61, 13.03, 33.36], [-0.35, 12.9, 31.16], [1.78, 12.45, 30.83], [1.81, 12.51, 28.57], [-0.39, 12.87, 28.93], [-0.26, 12.91, 26.76], [1.82, 12.45, 26.27], [-1.51, 6.71, 37.55], [-3.66, 7.13, 37.93], [-3.63, 7.11, 35.62], [-1.48, 6.69, 35.36], [-1.52, 6.71, 33.12], [-3.68, 7.14, 33.36], [-3.47, 6.99, 31.14], [-1.31, 6.56, 30.83], [-1.38, 6.6, 28.55], [-3.53, 7.05, 28.87], [-3.43, 7.02, 26.57], [-1.31, 6.54, 26.25], [0.95, 8.39, 37.55], [-1.2, 8.81, 37.93], [-1.17, 8.79, 35.62], [0.98, 8.37, 35.36], [0.93, 8.4, 33.12], [-1.23, 8.82, 33.36], [-0.98, 8.66, 31.16], [1.14, 8.25, 30.83], [1.12, 8.28, 28.56], [-0.99, 8.68, 28.91], [-0.89, 8.6, 26.63], [1.24, 8.18, 26.33], [3.41, 10.08, 37.55], [1.26, 10.5, 37.93], [1.28, 10.48, 35.62], [3.43, 10.06, 35.36], [3.39, 10.08, 33.12], [1.23, 10.5, 33.36], [1.48, 10.36, 31.14], [3.61, 9.94, 30.81], [3.59, 9.95, 28.53], [1.41, 10.4, 28.83], [1.44, 10.35, 26.63], [3.55, 9.89, 26.23], [0.33, 4.18, 37.55], [-1.82, 4.6, 37.93], [-1.79, 4.58, 35.62], [0.36, 4.16, 35.36], [0.32, 4.19, 33.12], [-1.84, 4.61, 33.36], [-1.61, 4.47, 31.14], [0.5, 4.07, 30.78], [0.48, 4.05, 28.48], [-1.61, 4.48, 28.88], [-1.54, 4.41, 26.49], [0.64, 4.01, 26.13], [2.79, 5.87, 37.55], [0.64, 6.29, 37.93], [0.67, 6.27, 35.62], [2.82, 5.85, 35.36], [2.78, 5.87, 33.12], [0.62, 6.29, 33.36], [0.84, 6.15, 31.14], [3.0, 5.73, 30.87], [2.98, 5.74, 28.62], [0.81, 6.17, 28.79], [0.75, 6.08, 26.51], [3.03, 5.73, 26.38], [5.25, 7.55, 37.55], [3.1, 7.97, 37.93], [3.13, 7.95, 35.62], [-0.25, 15.11, 35.36], [5.23, 7.56, 33.12], [3.07, 7.98, 33.36], [3.27, 7.85, 31.14], [5.43, 7.44, 30.89], [5.31, 7.41, 28.64], [3.21, 7.87, 28.9], [3.43, 7.78, 26.57], [0.02, 15.01, 26.46]], "largest_force_eV_per_A": 0.093}, "notes_on_the_results": {"warnings": ["The joined cell has rearranged, moving an atom of O in GdGaO₃ by 2.0 Å, and another search could end elsewhere.", "Alone, the slab of GdGaO₃ has rearranged, moving an atom of O by 2.4 Å, much as in the joined cell. Its bare levels are that slab's, and the work is measured against it.", "Relaxation hadn't settled in the joined cell (0.09 eV/Å)."]}, "run_times": ["structure search with the learned potential PET-MAD and D3 (248 atoms): 769 s on 16 vCPUs (AMD EPYC).", "r²SCAN+rVV10 potentials and edges of a bulk crystal in our DFT code (20 atoms): 6 s on 16 vCPUs (AMD EPYC).", "HSE06 band edges of a bulk crystal in our DFT code (20 atoms): 21 s on 60 vCPUs (AMD EPYC).", "r²SCAN+rVV10 relaxation of a slab in our DFT code, 4 runs (140 to 248 atoms): 493 to 4,806 s each on 16 vCPUs (AMD EPYC).", "r²SCAN+rVV10 single point of a slab in our DFT code (248 atoms): 949 s on 60 vCPUs (Intel Xeon).", "r²SCAN+rVV10 single point of a slab in our DFT code (140 atoms): 522 s on 16 vCPUs (AMD EPYC).", "r²SCAN+rVV10 relaxation of a slab in our DFT code (108 atoms): 314 s on 16 vCPUs (AMD EPYC).", "r²SCAN+rVV10 single point of a slab in our DFT code (108 atoms): 91 s on 16 vCPUs (AMD EPYC)."]}